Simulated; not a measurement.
{"series": "The (3 3 10)[1-10] symmetric tilt boundary in C11b crystals", "what_changes": "the crystal", "about": "These values are gathered from the members' own records, and the series may have further members that aren't given here. A pair of members is compared in the methods that have both. The methods disagree on it if two put it in opposite orders, each by more than any stated margin, and it's otherwise too close to tell if one is within that margin. Signs are counted likewise. A percentage is null where the mean size is within the margin. Agreement between methods doesn't show that they're right.", "quantities": [{"quantity": "the boundary's energy, in J/m²", "methods_and_checks": ["DFT at 0 K in the DFT code, on the lowest form that a search with potentials found, but for any that was set aside. r²SCAN relaxed it, and PBEsol and RPBE are single points, scaled to their own bulk volumes. The boundary has the crystal's own composition. The parted faces keep the boundary's repeat, with no larger reconstruction, and may keep part of the boundary. A larger repeat or a further search may find a weaker cut. Our energies of conducting compounds' boundaries have no lab check, as we found no usable measurement."], "members": [{"member": "MoSi2", "r²SCAN": 2.163, "PBEsol": 2.2, "RPBE": 1.973}, {"member": "WSi2", "r²SCAN": 2.247, "PBEsol": 2.244, "RPBE": 2.016}], "agreement": {"margin": 0.02, "all methods": {"on_each_member's_sign": {"agree": 2, "disagree": 0}, "on_each_pair's_order": {"agree": 1, "disagree": 0}}, "PBEsol against r²SCAN": {"on_each_member's_sign": {"agree": 2, "disagree": 0}, "on_each_pair's_order": {"agree": 1, "disagree": 0}, "mean_difference": 0.017, "mean_absolute_difference_as_percent_of_the_mean_size": 0.9, "mean_absolute_difference_in_changes_between_members_as_percent_of_their_mean_size": 47.6}, "RPBE against r²SCAN": {"on_each_member's_sign": {"agree": 2, "disagree": 0}, "on_each_pair's_order": {"agree": 1, "disagree": 0}, "mean_difference": -0.21, "mean_absolute_difference_as_percent_of_the_mean_size": 9.5, "mean_absolute_difference_in_changes_between_members_as_percent_of_their_mean_size": 48.8}}}, {"quantity": "the work of separation, in J/m²", "methods_and_checks": ["DFT at 0 K in the DFT code, on the lowest form that a search with potentials found, but for any that was set aside. r²SCAN relaxed it, and PBEsol and RPBE are single points, scaled to their own bulk volumes. The boundary has the crystal's own composition. The parted faces keep the boundary's repeat, with no larger reconstruction, and may keep part of the boundary. A larger repeat or a further search may find a weaker cut. Our energies of conducting compounds' boundaries have no lab check, as we found no usable measurement."], "members": [{"member": "MoSi2", "r²SCAN": 3.31, "PBEsol": 3.68, "RPBE": 2.81}, {"member": "WSi2", "r²SCAN": 3.27, "PBEsol": 3.66, "RPBE": 2.73}], "agreement": {"margin": 0.04, "all methods": {"on_each_member's_sign": {"agree": 2, "disagree": 0}, "on_each_pair's_order": {"agree": 0, "disagree": 0, "too_close_to_tell": 1}}, "PBEsol against r²SCAN": {"on_each_member's_sign": {"agree": 2, "disagree": 0}, "on_each_pair's_order": {"agree": 0, "disagree": 0, "too_close_to_tell": 1}, "mean_difference": 0.38, "mean_absolute_difference_as_percent_of_the_mean_size": 11.6, "mean_absolute_difference_in_changes_between_members_as_percent_of_their_mean_size": 50.0}, "RPBE against r²SCAN": {"on_each_member's_sign": {"agree": 2, "disagree": 0}, "on_each_pair's_order": {"agree": 0, "disagree": 0, "too_close_to_tell": 1}, "mean_difference": -0.52, "mean_absolute_difference_as_percent_of_the_mean_size": 15.8, "mean_absolute_difference_in_changes_between_members_as_percent_of_their_mean_size": 100.0}}}, {"quantity": "the excess volume, in Å³/Å²", "methods_and_checks": ["DFT at 0 K in the DFT code, on the lowest form that a search with potentials found, but for any that was set aside. r²SCAN relaxed it, and PBEsol and RPBE are single points, scaled to their own bulk volumes. The boundary has the crystal's own composition. The parted faces keep the boundary's repeat, with no larger reconstruction, and may keep part of the boundary. A larger repeat or a further search may find a weaker cut. Our energies of conducting compounds' boundaries have no lab check, as we found no usable measurement."], "members": [{"member": "MoSi2", "r²SCAN": 0.26}, {"member": "WSi2", "r²SCAN": 0.29}]}]}